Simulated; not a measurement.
{"title": "Diffusion of Cl through TiAl₃, as an interstitial", "series": ["Cl in intermetallic compounds, between the sites", "Light impurities in TiAl₃, between the sites"], "method": "Plane-wave PAW DFT in VASP 6.6.1, in a neutral periodic cell of the ideal crystal, of fixed size, with no spin–orbit coupling. The supercells have no spin, though PBEsol tested the guest's main structures for a moment. The learned potentials PET-MAD-S 1.6 and PET-OMat-S 1.0 proposed structures and shaped the optimiser's steps, and give none of the values. r²SCAN relaxed them with quicker settings: a coarse 2×2×2 k-mesh, a smearing of 0.2 eV, a cutoff of 400 eV, and softer PAW datasets, some with fewer semicore shells. Those also gave the guest's force constants, by central differences with the host held still. Its final energies are single points at 500 eV, with the recommended or harder datasets, on a 5×5×4 mesh in the coarse mesh's density (Harris's energy), extrapolated from a smearing of 0.1 eV to none. For those each structure was given any symmetry that it had within 0.1 Å, and stretched to those datasets' lattice, which was relaxed at 800 eV. r²SCAN+rVV10, PBEsol and RPBE gave single points at those structures on the coarse mesh, stretched to each one's own lattice (for r²SCAN+rVV10 only to first order, by the pressure), and take r²SCAN's correction for the mesh and its force constants. Each relaxed its own gases and elements.", "search": "Between them the potentials found 21 forms and tried 124 paths. r²SCAN's runs on those that could matter numbered 27 for single points, 5 for relaxations and 12 for searches for saddles. Each new saddle that converged was followed down to its ends. Twenty random cases were searched again, harder and from another seed but with the same potentials. They gave no path that was over 0.02 eV (1%) lower. The guest may push out a host atom that stays near, but the crystal has no other defect. In a real film, grain boundaries are often much faster than the lattice.", "definitions": "A migration barrier is the highest saddle of the lowest path found on which the guest can travel without end in those directions, over its lowest form. Directions are on the conventional cell's three axes. The diffusivity is a lone interstitial's, from harmonic transition-state theory for each hop found, summed over the crystal's network of them. It counts only the guest's own vibrations, and leaves out the host's, tunnelling, recrossing, expansion, melting and changes of phase. The theory fails where a barrier is under a few kT, and an error of 0.1 eV is 0.75 decades at 400 °C. The activation energy and D₀ are those of the tangent to ln D against 1/kT. The permeability is the interstitials' steady flux times a film's thickness, with 1 bar of each named gas on one side and no guest on the other. It assumes a dilute solution, surfaces in equilibrium with the gases, and that no compound of the guest forms, so under a reactive gas it's only a coefficient, to be scaled down to the guest's real activity. A relaxation volume is the defect's swelling of the crystal at a fixed shape: the rise in the cell's pressure times its volume, over the bulk modulus for an even scaling of the perfect crystal. A free crystal's can differ much where the crystal is anisotropic or its atoms shift under pressure, and a small one even in sign. The strain energy is roughly what the even swelling would release, and hasn't been taken off.", "known_errors": "We found no sound measurement for this sort of guest and host, so these values are unchecked. In tests, a still finer mesh moved barriers by up to 0.04 eV (3%) in eight cases, harder datasets at 600 eV by up to 0.01 eV (1%) in six, and a self-consistent density by as much in five. The fine mesh's own correction can be 0.2 eV (about 10%), so the path that the coarse one chose may not be quite the lowest. The cell's size wasn't tested. Relaxation volumes come from the coarse mesh, and were up to 12% off for five interstitials, and probably about 20% for copper's vacancy, though one doubtful test gave 50%. A hop that seemed to lie well under the highest had only one single point, which can miss its top.", "host": {"name": "TiAl₃", "structure": "TiAl₃ type", "space_group": "I4/mmm (139)", "r²SCAN lattice constants, Å": [3.824, 3.824, 8.559], "r²SCAN bulk modulus, under a uniform stretch with no relaxation, GPa": 115, "supercell": "108 sites, about 11 Å or more from their images", "formation energy, eV per atom": {"r²SCAN": -0.44, "r²SCAN+rVV10": -0.44, "PBEsol": -0.4, "RPBE": -0.39}, "r²SCAN mean Bader charges, e": {"Ti": 0.91, "Al": -0.31}}, "traps": "In r²SCAN, the Al vacancy binds this guest by 4.93 eV. In r²SCAN, the Ti vacancy binds this guest by 3.30 eV. That vacancy isn't a plain one: with the guest a host atom takes another element's site. With vacancies in equilibrium, r²SCAN has at most about 10^-18 of the guests as interstitials at 400 °C. So a measured diffusivity would be that much lower, unless the guest moves faster with vacancies, which wasn't calculated. Such traps lower the effective diffusivity, but not the steady permeation by interstitials.", "values": {"migration barrier within the (0 0 1) plane, eV": {"static": {"r²SCAN": 0.33, "r²SCAN+rVV10": 0.33, "PBEsol": 0.42, "RPBE": 0.3}, "with zero-point energies": {"r²SCAN": 0.3, "r²SCAN+rVV10": 0.3, "PBEsol": 0.39, "RPBE": 0.27}}, "migration barrier in all three dimensions, eV": {"static": {"r²SCAN": 0.56, "r²SCAN+rVV10": 0.56, "PBEsol": 0.65, "RPBE": 0.52}, "with zero-point energies": {"r²SCAN": 0.54, "r²SCAN+rVV10": 0.54, "PBEsol": 0.63, "RPBE": 0.5}}, "agreement": "r²SCAN, r²SCAN+rVV10, PBEsol and RPBE put the lowest static barrier from 0.30 to 0.42 eV, a spread of 36% of r²SCAN's value. Only r²SCAN is at its own minimum and saddle, which may explain part of that.", "diffusivity in the fastest direction": {"direction, in r²SCAN at 400 °C": "within the (0 0 1) plane", "log₁₀ D, with D in m²/s": {"100 °C": {"r²SCAN": -10.4, "r²SCAN+rVV10": -10.5, "PBEsol": -11.7, "RPBE": -9.9}, "400 °C": {"r²SCAN": -8.6, "r²SCAN+rVV10": -8.7, "PBEsol": -9.4, "RPBE": -8.3}, "800 °C": {"r²SCAN": -7.8, "r²SCAN+rVV10": -7.9, "PBEsol": -8.3, "RPBE": -7.6}}, "activation energy at 400 °C, eV": {"r²SCAN": 0.29, "r²SCAN+rVV10": 0.3, "PBEsol": 0.39, "RPBE": 0.26}, "log₁₀ D₀ at 400 °C, with D₀ in m²/s": {"r²SCAN": -6.5, "r²SCAN+rVV10": -6.5, "PBEsol": -6.5, "RPBE": -6.4}}, "diffusivity in the slowest direction": {"direction, in r²SCAN at 400 °C": "along [0 0 1]", "log₁₀ D, with D in m²/s": {"100 °C": {"r²SCAN": -13.3, "r²SCAN+rVV10": -13.3, "PBEsol": -14.5, "RPBE": -12.8}, "400 °C": {"r²SCAN": -10.0, "r²SCAN+rVV10": -10.0, "PBEsol": -10.6, "RPBE": -9.7}, "800 °C": {"r²SCAN": -8.5, "r²SCAN+rVV10": -8.5, "PBEsol": -8.8, "RPBE": -8.3}}, "activation energy at 400 °C, eV": {"r²SCAN": 0.54, "r²SCAN+rVV10": 0.55, "PBEsol": 0.64, "RPBE": 0.5}, "log₁₀ D₀ at 400 °C, with D₀ in m²/s": {"r²SCAN": -5.9, "r²SCAN+rVV10": -5.9, "PBEsol": -5.8, "RPBE": -5.9}}, "log₁₀ of the permeability in the fastest direction, in atoms m⁻¹ s⁻¹": {"under Cl₂": {"100 °C": {"r²SCAN": -36.7, "r²SCAN+rVV10": -34.8, "PBEsol": -31.7, "RPBE": -37.7}, "400 °C": {"r²SCAN": -12.5, "r²SCAN+rVV10": -11.5, "PBEsol": -9.8, "RPBE": -13.0}, "800 °C": {"r²SCAN": -1.3, "r²SCAN+rVV10": -0.6, "PBEsol": 0.5, "RPBE": -1.6}}, "under HCl and H₂": {"100 °C": {"r²SCAN": -50.0, "r²SCAN+rVV10": -48.0, "PBEsol": -44.5, "RPBE": -50.1}, "400 °C": {"r²SCAN": -20.1, "r²SCAN+rVV10": -19.0, "PBEsol": -17.0, "RPBE": -20.1}, "800 °C": {"r²SCAN": -6.2, "r²SCAN+rVV10": -5.5, "PBEsol": -4.2, "RPBE": -6.2}}}}, "the lowest form, in r²SCAN": {"form": "The guest lies 1.37 Å from the nearest site, which is one of Al. Site with no atom of its own within 0.7 Å: Al (1.4 Å from the guest). An atom of Al (2.1 Å from the guest) lies off the sites, or shares one.", "guest's nearest atoms' distances, Å": {"Al": [2.09, 2.35, 2.35], "Ti": [2.29, 2.29]}, "guest's Bader charge, e": -1.48, "guest's Bader volume, Å³": 18.2, "quanta of the guest's vibrations, meV": [28, 47, 50], "relaxation volume, Å³": 24.8, "strain energy of the fixed cell, eV": 0.13, "atoms around the guest (x y z from it, Å)": "Al 0.00 0.00 -2.09; Ti 2.12 0.00 0.86; Ti -2.12 0.00 0.86; Al 0.00 2.04 1.16; Al 0.00 -2.04 1.16; Al 0.00 0.00 3.05; Al 1.96 1.94 -1.44; Al -1.96 1.94 -1.44; Al 1.96 -1.94 -1.44; Al -1.96 -1.94 -1.44"}, "the highest saddle for travel within the (0 0 1) plane, in r²SCAN": {"on a hop in which": "the guest moves 1.69 Å, an atom of Al moves 1.52 Å and an atom of Al moves 1.52 Å", "form": "The guest lies 1.45 Å from the nearest site, which is one of Al. Sites with no atom of their own within 0.7 Å: Al (1.4 Å from the guest), Al (1.4 Å from the guest). An atom of Al (2.2 Å from the guest) lies off the sites, or shares one. An atom of Al (2.2 Å from the guest) lies off the sites, or shares one.", "guest's nearest atoms' distances, Å": {"Al": [2.15, 2.15, 2.51, 2.73, 2.73], "Ti": [2.44, 2.61]}, "guest's Bader charge, e": -1.45, "guest's Bader volume, Å³": 18.6, "quanta of the guest's vibrations across the path, meV": [29, 29], "relaxation volume, Å³": 24.0, "strain energy of the fixed cell, eV": 0.12, "atoms around the guest (x y z from it, Å)": "Al 1.99 -0.81 -0.14; Al -0.81 1.99 -0.14; Ti -0.58 -0.58 -2.29; Al -0.69 -0.69 2.32; Ti 1.27 1.27 1.89; Al -0.64 -2.65 -0.12; Al -2.65 -0.64 -0.12; Al 1.36 1.36 -2.42"}, "the highest saddle for travel in all three dimensions, in r²SCAN": {"on a hop in which": "an atom of Al moves 2.49 Å and the guest moves 1.11 Å", "form": "The guest lies 1.35 Å from the nearest site, which is one of Al. Sites with no atom of their own within 0.7 Å: Al (1.4 Å from the guest), Al (1.4 Å from the guest). An atom of Al (2.1 Å from the guest) lies off the sites, or shares one. An atom of Al (2.1 Å from the guest) lies off the sites, or shares one.", "guest's nearest atoms' distances, Å": {"Al": [2.1, 2.1, 2.68], "Ti": [2.43, 2.51]}, "guest's Bader charge, e": -1.4, "guest's Bader volume, Å³": 18.2, "quanta of the guest's vibrations across the path, meV": [30, 55], "relaxation volume, Å³": 24.8, "strain energy of the fixed cell, eV": 0.13, "atoms around the guest (x y z from it, Å)": "Al 1.50 -1.46 0.16; Al -1.46 1.50 0.16; Ti -0.95 -0.95 -2.02; Ti 0.90 0.90 2.16; Al 0.99 0.99 -2.29; Al -1.02 -1.02 2.44; Al 2.92 0.95 0.06; Al 0.95 2.92 0.06; Al -0.96 -2.93 0.13; Al -2.93 -0.96 0.13"}, "path": {"about": "These hops can be repeated without end, with any steps between forms that differ by under 0.35 Å, which are taken to have no barrier and aren't listed. Energies here are r²SCAN's with the quicker settings, which can be 0.1 eV or more off, over form A, which is the lowest. A form with no energy wasn't fully relaxed in DFT, and its shape may be a learned potential's.", "forms": {"A": {"energy, eV": 0.0, "form": "The guest lies 1.37 Å from the nearest site, which is one of Al. Site with no atom of its own within 0.7 Å: Al (1.4 Å from the guest). An atom of Al (2.1 Å from the guest) lies off the sites, or shares one.", "guest's nearest atoms' distances, Å": {"Al": [2.09, 2.35, 2.35], "Ti": [2.29, 2.29]}}, "B": {"energy, eV": 0.28, "form": "The guest lies 0.74 Å from the nearest site, which is one of Al. Sites with no atom of their own within 0.7 Å: Al (0.7 Å from the guest), Al (3.6 Å from the guest). An atom of Al (2.3 Å from the guest) lies off the sites, or shares one. An atom of Al (4.4 Å from the guest) lies off the sites, or shares one.", "guest's nearest atoms' distances, Å": {"Ti": [2.27, 2.69], "Al": [2.35, 2.64, 2.64, 2.72, 2.72]}}, "C": {"energy, eV": 0.17, "form": "The guest lies 0.75 Å from the nearest site, which is one of Al. Sites with no atom of their own within 0.7 Å: Al (0.7 Å from the guest), Al (3.2 Å from the guest). An atom of Al (2.3 Å from the guest) lies off the sites, or shares one. An atom of Al (3.8 Å from the guest) lies off the sites, or shares one.", "guest's nearest atoms' distances, Å": {"Al": [2.31, 2.5, 2.5, 2.59], "Ti": [2.59, 2.71, 2.71]}}}, "hops": [{"from": "A", "to": "B", "in which": "an atom of Al moves 1.49 Å", "top, eV": 0.33}, {"from": "B", "to": "C", "in which": "the guest moves 0.9 Å", "top, eV": 0.33}, {"from": "C", "to": "C", "in which": "the guest moves 1.69 Å, an atom of Al moves 1.52 Å and an atom of Al moves 1.52 Å", "top, eV": 0.38}, {"from": "C", "to": "B", "in which": "the guest moves 0.9 Å", "top, eV": 0.33}, {"from": "B", "to": "A", "in which": "an atom of Al moves 1.49 Å", "top, eV": 0.33}]}, "run_times": ["a perfect crystal, relaxed in r²SCAN in VASP, 4 runs (1 to 4 atoms): 50 to 917 s each on 32 vCPUs (AMD EPYC, Intel Xeon).", "a perfect crystal, relaxed in PBEsol in VASP, 3 runs (1 to 4 atoms): 27 to 326 s each on 32 vCPUs (AMD EPYC).", "a perfect crystal, relaxed in RPBE in VASP, 3 runs (1 to 4 atoms): 27 to 406 s each on 32 vCPUs (AMD EPYC).", "a perfect crystal, relaxed in r²SCAN+rVV10 in VASP, 3 runs (1 to 4 atoms): 52 to 873 s each on 32 vCPUs (AMD EPYC).", "a reference gas, relaxed in r²SCAN in VASP, with its vibrations, 3 runs (2 atoms): 197 to 272 s each on 16 vCPUs (AMD EPYC).", "a reference gas, relaxed in PBEsol in VASP, with its vibrations, 3 runs (2 atoms): 118 to 195 s each on 16 vCPUs (AMD EPYC).", "a reference gas, relaxed in RPBE in VASP, with its vibrations, 3 runs (2 atoms): 90 to 118 s each on 16 vCPUs (AMD EPYC).", "a reference gas, relaxed in r²SCAN+rVV10 in VASP, with its vibrations, 3 runs (2 atoms): 550 to 918 s each on 16 vCPUs (AMD EPYC).", "single points in r²SCAN and r²SCAN+rVV10 in VASP, with Bader charges by critic2, and r²SCAN's levels on the fine mesh, 7 runs (108 to 109 atoms): 2,983 to 4,847 s each on 32 vCPUs (AMD EPYC, Intel Xeon).", "a PBEsol single point in VASP, on the coarse mesh, 7 runs (108 to 109 atoms): 349 to 736 s each on 16 vCPUs (AMD EPYC, Intel Xeon).", "a RPBE single point in VASP, on the coarse mesh, 7 runs (108 to 109 atoms): 477 to 1,000 s each on 16 vCPUs (AMD EPYC, Intel Xeon).", "a search for forms and paths with the learned potential PET-MAD-S 1.6, which only proposes structures (109 atoms): 1,316 s on 8 vCPUs (AMD EPYC).", "a search for forms and paths with the learned potential PET-OMat-S 1.0, which only proposes structures (109 atoms): 951 s on 8 vCPUs (AMD EPYC).", "the choice of the next runs, with any further paths from the learned potential PET-MAD-S 1.6, 9 runs: 2 to 46 s each on 4 vCPUs (AMD EPYC).", "a r²SCAN single point in VASP, to screen a proposed structure, 27 runs (109 atoms): 392 to 715 s each on 16 vCPUs (AMD EPYC, Intel Xeon).", "a r²SCAN relaxation in VASP, with the guest's force constants, 5 runs (109 atoms): 1,079 to 10,345 s each on 32 vCPUs (AMD EPYC, Intel Xeon).", "a r²SCAN search for a saddle in VASP, with the guest's force constants and a descent to its ends, 11 runs (109 atoms): 940 to 5,300 s each on 32 vCPUs (AMD EPYC, Intel Xeon).", "a r²SCAN search for a saddle in VASP, from an elastic band, with the guest's force constants and a descent to its ends (109 atoms): 2,404 s on 32 vCPUs (Intel Xeon).", "PBEsol single points in VASP, with and without spin, 2 runs (109 atoms): 1,322 to 1,526 s each on 16 vCPUs (AMD EPYC, Intel Xeon)."]}